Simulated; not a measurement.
{"formula": "Hf8C5N3", "space_group": "R-3m", "property": "phonon spectrum", "method": {"name": "harmonic phonons by finite displacements in r²SCAN", "program": "The DFT code for the forces and phonopy 4.13 for the interpolation, with our own scripts for the force constants and sums", "known_error": "In our tests on crystals that r²SCAN makes metals without moments, the entropy at 298 K was typically 2% from the measured one and at worst 13% too low (13 crystals), the highest optical frequency at Γ, without any longitudinal shift, typically 4% and at worst 14% (14), and the zone's boundary wasn't tested."}, "notes": ["The force constants are from frozen waves at 4 distinct wavevectors, on a superlattice that is at least 13 Å across.", "The electrons are smeared by 0.15 eV, which weakens any anomaly that comes from the Fermi surface.", "The sums over the modes are given whether or not the crystal survives to each temperature, and leave out anharmonicity, thermal expansion and the electrons' part.", "The k-points can move a metal's low modes far: in our tests a denser mesh raised one by half in one metal, and made a large imaginary one real in another.", "An instability that the Fermi surface causes between the calculated wavevectors could be missed, as could a weak one to a uniform strain.", "The Debye temperature is that of a Debye spectrum with the same mean frequency, and can lie far from the usual one, which rests on the sound waves.", "The dispersion's lines are in the reciprocal axes of the conventional cell, and run from Γ up to the wave that doubles the primitive cell. A point with * is interpolated, which is least sure for the lowest branches, and can make a real mode imaginary.", "Wavevectors q are in the reciprocal axes of the conventional cell.", "The values leave out spin–orbit coupling."], "structure": {"cell": {"a": 6.505, "c": 15.935}, "sites": [["Hf", "6c", 0, 0, 0.2484], ["Hf", "18h", 0.166, 0.834, 0.084], ["C", "3a", 0, 0, 0], ["C", "3b", 0, 0, 0.5], ["C", "9d", 0.5, 0, 0.5], ["N", "9e", 0.5, 0, 0]], "relaxed_in": "r²SCAN", "starting_structure": "a guess, made by putting other elements into another crystal's structure, and relaxing or resizing it with learned potentials"}, "values": {"has_imaginary_modes": false, "highest_frequency_cm-1": 692, "optical_frequencies_at_gamma_cm-1": [119, 120, 120, 122, 122, 125, 134, 134, 156, 156, 156, 157, 157, 157, 187, 187, 188, 236, 236, 236, 238, 442, 442, 465, 473, 473, 476, 477, 485, 485, 545, 545, 552, 576, 576, 582, 586, 586, 586, 594, 594, 673, 692, 692, 692], "frequencies_at_zone_boundary_cm-1": {"q = (0, 0, 3/2)": [87, 87, 105, 105, 138, 139, 141, 141, 141, 141, 142, 148, 150, 152, 152, 152, 152, 161, 196, 196, 198, 198, 200, 200, 440, 440, 475, 475, 476, 482, 485, 485, 498, 543, 543, 570, 570, 574, 579, 587, 587, 589, 589, 589, 599, 646, 646, 649], "q = (1/2, 0, 1/2)": [92, 93, 98, 98, 137, 139, 140, 141, 142, 143, 144, 146, 150, 150, 151, 152, 154, 157, 196, 197, 198, 198, 200, 200, 443, 460, 462, 467, 472, 478, 481, 483, 486, 547, 553, 555, 570, 579, 582, 586, 589, 596, 596, 605, 620, 622, 629, 645], "q = (0, 1/2, 1)": [105, 110, 111, 114, 115, 117, 117, 129, 133, 133, 148, 149, 150, 152, 169, 170, 171, 172, 174, 175, 194, 194, 195, 203, 438, 442, 448, 462, 466, 467, 473, 481, 482, 542, 545, 551, 569, 570, 576, 580, 580, 590, 612, 615, 624, 636, 647, 647]}, "dispersion_cm-1": {"(ζ, 0, 0)": {"ζ = 0": [0, 0, 0, 119, 120, 120, 122, 122, 125, 134, 134, 155, 155, 156, 157, 157, 157, 187, 187, 188, 236, 236, 236, 238, 442, 442, 465, 473, 473, 476, 477, 485, 485, 545, 545, 552, 576, 576, 582, 585, 586, 586, 594, 594, 673, 692, 692, 692], "ζ = 3/4*": [77, 82, 108, 114, 122, 126, 130, 133, 140, 143, 144, 149, 149, 150, 150, 154, 178, 182, 184, 188, 190, 192, 209, 212, 439, 444, 469, 471, 472, 475, 483, 484, 486, 543, 547, 565, 567, 572, 574, 581, 585, 594, 598, 606, 623, 634, 646, 654], "ζ = 3/2": [105, 110, 111, 114, 115, 117, 117, 129, 133, 133, 148, 149, 150, 152, 169, 170, 171, 172, 174, 175, 194, 194, 195, 203, 438, 442, 448, 462, 466, 467, 473, 481, 482, 542, 545, 551, 569, 570, 576, 580, 580, 590, 612, 615, 624, 636, 647, 647]}, "(ζ, ζ, 0)": {"ζ = 0": [0, 0, 0, 119, 120, 120, 122, 122, 125, 134, 134, 155, 155, 156, 157, 157, 157, 187, 187, 188, 236, 236, 236, 238, 442, 442, 465, 473, 473, 476, 477, 485, 485, 545, 545, 552, 576, 576, 582, 585, 586, 586, 594, 594, 673, 692, 692, 692], "ζ = 1/3*": [94, 103, 108, 111, 117, 122, 131, 131, 142, 145, 147, 148, 149, 157, 159, 165, 167, 170, 176, 188, 189, 194, 196, 198, 438, 453, 455, 466, 469, 473, 473, 478, 484, 546, 549, 555, 570, 575, 579, 585, 597, 597, 599, 607, 616, 628, 632, 636], "ζ = 1/2": [105, 110, 111, 114, 115, 117, 117, 129, 133, 133, 148, 149, 150, 152, 169, 170, 171, 172, 174, 175, 194, 194, 195, 203, 438, 442, 448, 462, 466, 467, 473, 481, 482, 542, 545, 551, 569, 570, 576, 580, 580, 590, 612, 615, 624, 636, 647, 647]}, "(0, 0, ζ)": {"ζ = 0": [0, 0, 0, 119, 120, 120, 122, 122, 125, 134, 134, 155, 155, 156, 157, 157, 157, 187, 187, 188, 236, 236, 236, 238, 442, 442, 465, 473, 473, 476, 477, 485, 485, 545, 545, 552, 576, 576, 582, 585, 586, 586, 594, 594, 673, 692, 692, 692], "ζ = 3/4*": [56, 56, 83, 117, 117, 124, 127, 127, 131, 138, 138, 151, 152, 152, 157, 159, 159, 185, 185, 187, 212, 223, 223, 225, 441, 441, 472, 474, 474, 476, 485, 485, 486, 547, 547, 559, 570, 570, 580, 580, 582, 583, 594, 594, 648, 668, 671, 671], "ζ = 3/2": [87, 87, 105, 105, 138, 139, 141, 141, 141, 141, 142, 148, 150, 152, 152, 152, 152, 161, 196, 196, 198, 198, 200, 200, 440, 440, 475, 475, 476, 482, 485, 485, 498, 543, 543, 570, 570, 574, 579, 587, 587, 589, 589, 589, 599, 646, 646, 649]}}, "density_of_states": {"bin_width_cm-1": 40, "percent_of_modes": [0, 1, 8, 22, 14, 4, 0, 0, 0, 0, 1, 13, 4, 6, 14, 7, 4, 0]}, "mean_frequency_cm-1": 348, "mean_frequency_by_element_cm-1": {"Hf": 152, "C": 586, "N": 473}, "debye_temperature_of_the_mean_frequency_K": 668, "widest_gap_cm-1": 198, "branch_groups": [{"branches": 24, "range_cm-1": [0, 238], "kinetic_energy_percent": {"Hf": 99}}, {"branches": 9, "range_cm-1": [436, 498], "kinetic_energy_percent": {"N": 93}}, {"branches": 15, "range_cm-1": [542, 692], "kinetic_energy_percent": {"C": 96}}], "zero_point_energy_meV_per_atom": 64.7, "vibrational_free_energy_meV_per_atom": {"50 K": 65, "100 K": 63, "200 K": 53, "298 K": 35, "600 K": -56, "1000 K": -231}, "vibrational_entropy_J_per_K_mol_atoms": {"50 K": 1.3, "100 K": 5.6, "200 K": 13.9, "298 K": 20.8, "600 K": 35.8, "1000 K": 47.9}, "isochoric_heat_capacity_J_per_K_mol_atoms": {"50 K": 3.6, "100 K": 8.9, "200 K": 15.3, "298 K": 19.1, "600 K": 23.1, "1000 K": 24.3}, "isochoric_specific_heat_at_298_K_J_per_g_K": 0.2, "mean_on_site_force_constant_N_per_m": {"Hf": 265, "C": 245, "N": 187}, "rms_displacement_along_one_axis_at_298_K_Å": {"Hf": 0.049, "C": 0.057, "N": 0.06}, "rms_displacement_along_one_axis_at_0_K_Å": {"Hf": 0.026, "C": 0.05, "N": 0.051}, "rms_displacement_by_axis_at_298_K_Å": {"Hf": {"c": 0.049, "perpendicular to c": 0.049}, "C": {"c": 0.057, "perpendicular to c": 0.057}, "N": {"c": 0.059, "perpendicular to c": 0.061}}}, "ground_state": {"method": "r²SCAN", "program": "dft", "energy_above_hull_meV_per_atom": 5, "magnetic_order": "none"}, "notes_on_the_results": {"notes": ["The zone's boundary is listed only where a wave doubles the cell. The softest mode there has 98% of its kinetic energy on Hf, and moves the atoms mostly perpendicular to c. Hf moves furthest."]}, "run_times": {"this_property": ["r²SCAN single point, 54 runs: from 17 s (16 atoms, 8×8×8 k-mesh) to 5.8 min (32 atoms, 256 k-points) on 16 vCPUs, summing to 2.4 h.", "phonopy, phonon spectrum and thermal properties from given force constants (16 atoms): 2 s on 4 vCPUs (AMD EPYC).", "phonopy, phonon density of states from given force constants (16 atoms): 2 s on 4 vCPUs (AMD EPYC).", "phonopy, phonon dispersion from given force constants (16 atoms): 2 s on 4 vCPUs (AMD EPYC).", "Together these used 38 vCPU-hours."]}}